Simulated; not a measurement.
{"property": "nucleation of a metal on a surface: a small cluster, flat against heaped", "metal": "Nb", "atoms": 2, "substrate": "hydroxylated α-Al₂O₃(0001), with 15.3 bridging OH per nm²", "series": ["Nb clusters on hydroxylated α-Al₂O₃(0001), with 15.3 bridging OH per nm², by the number of atoms", "Clusters of 2 atoms on hydroxylated α-Al₂O₃(0001), with 15.3 bridging OH per nm², by the metal", "Clusters of 2 Nb atoms, by the substrate"], "slab": "The slab was cut from the bulk crystal, with 4 Al–O₃–Al layers, of which the lowest is held. Each outer Al was replaced by three H. Its back is bare and relaxed. Its cell has 154 atoms.", "method": "Plane-wave PAW DFT, with a dipole correction, a 2×2 k-mesh and 0.03 eV of Gaussian smearing, from which the energies are extrapolated to none. r²SCAN+rVV10 (cutoff 570 eV) chose the structures. PBEsol (510 eV) and rev-vdW-DF2 (510 eV) relaxed those again wherever they give a value, with no wider search. All are on r²SCAN+rVV10's lattice. HSE06+D3(BJ) (510 eV) gives single points on r²SCAN+rVV10's structures. In the DFT code each final energy had a search for lower electronic states with collinear spins, which doesn't try every magnetic order. There is no spin–orbit, zero-point or thermal term, and no vibrations were calculated. The free atom is in each method's lowest state, which needn't be the real atom's.", "search": "The learned potentials PET-MAD-S v1.6.0 and PET-OMat-S v1.0.0 (with D3) and a third one relaxed 350 random, grown and altered starts, and any that split or came within 4.3 Å of its periodic image was dropped. r²SCAN+rVV10 at 450 eV on a 1×1 k-mesh shifted off Γ began to relax 18 of their low structures, and went on with 7, of which 5 had the full settings. A potential also chose some of the relaxations' steps, but every structure here ends on DFT's own forces (at most 0.06 eV/Å, or 0.08 in the other relaxed methods).", "definitions": "A cluster is heaped if an atom sits on top of others, or stands over 1.2 Å above one and clearly further from the slab, so an upright one counts. Any other is called flat, and can be tilted, puckered or even three-dimensional. Either may be a saddle. One under which a bond of the slab has parted counts apart, as reacted. Reactions, alloying and defects weren't searched for. But for their difference, the energies are of the lower of flat and heaped, and a positive binding is a gain.", "known_errors": "This method missed our own marks against measurements. In r²SCAN+rVV10, dimers' binding on metals had a median error of 47% (0.09 eV; always guessing the measured median gives 34%), too strong in 6 of 14, with the right sign in 10 of 11 changes over 0.1 eV. Lone atoms' binding, nearly all on metals, had a median error of 26% (0.53 eV; always guessing the measured median gives 15%), too strong in 21 of 26, with the right sign in 48 of 62 changes over 0.1 eV. Whether the flat cluster of six is the lower gave the observed wetting in 50 of 59 pairs, and wrongly said 'wets' in 9 and 'does not wet' in 0, while guessing that metals alone are wetted gets 50. No nitride, silica or passivated face was among these. A search of twice the effort from another seed, on 25 random pairs of this sort, ended over 0.1 eV lower for 8 of 129 structures and as much higher for 1 (by at most 1.2 eV, or 11% of that one's binding against free atoms). It found 6 forms that the first hadn't, and missed 3. With a denser mesh (and a metal one layer thicker) or a wider sheet, the binding per atom of 12 clusters of four against free atoms moved by at most 0.09 eV (2%). Heaped less flat moved by at most 0.11 eV (10% of its mean size), but for one case whose new search missed the lowest heap, by 2.0 eV.", "doubts": ["Some of these results are doubtful; see the notes after them."], "energies_eV": {"heaped less flat, for the whole cluster (positive if flat is lower)": {"r²SCAN+rVV10": 0.41, "PBEsol": 0.5, "rev-vdW-DF2": 0.54, "HSE06+D3(BJ)": 0.39}, "binding per atom, against lone adatoms": {"r²SCAN+rVV10": 1.35, "PBEsol": 2.13, "rev-vdW-DF2": 1.98, "HSE06+D3(BJ)": 1.27}, "binding of the last atom, against a lone adatom": {"r²SCAN+rVV10": 2.69, "PBEsol": 4.26, "rev-vdW-DF2": 3.96, "HSE06+D3(BJ)": 2.54}, "energy per atom over the bulk metal": {"r²SCAN+rVV10": 3.95, "PBEsol": 4.12, "rev-vdW-DF2": 3.89}, "binding per atom, against free atoms": {"r²SCAN+rVV10": 2.81, "PBEsol": 3.58, "rev-vdW-DF2": 3.46, "HSE06+D3(BJ)": 2.83}}, "agreement_on_the_sign": {"heaped less flat, for the whole cluster (positive if flat is lower)": "all 4 methods agree", "binding per atom, against lone adatoms": "all 4 methods agree"}, "reacted_over_the_lowest_intact_in_r²SCAN+rVV10_eV": -1.69, "structures_in_r²SCAN+rVV10": {"surface_cell_ang": [[12.58, 0.0], [-6.29, 10.89]], "flat": {"shape": "a line", "raised_atoms": 0, "distances_between_neighbours_ang": [2.11], "each_atom's_nearest_in_the_slab_ang": ["O 2.27, H 2.58", "O 2.29, H 2.47"], "heights_over_the_clean_slab's_highest_atom_but_H_ang": [2.25, 2.25], "largest_move_of_a_slab_atom_but_H_ang": 0.15, "bader_charge_e": 0.19, "atoms'_Hirshfeld_moments_muB": [1.4, -1.4], "moment_of_the_cell_muB": 0.0, "highest_filled_and_lowest_empty_level_on_the_mesh_from_the_vacuum_eV": [-3.35, -2.12], "binding_within_the_cluster_lifted_off_and_frozen_eV": 3.57, "binding_of_that_frozen_cluster_to_the_slab_eV": 2.05, "distance_to_its_periodic_image_ang": 10.5, "atoms_from_its_middle_ang": ["Nb -0.56 0.89 0.00", "Nb 0.56 -0.89 0.00"], "nearest_slab_atoms_ang": ["O -0.77 1.06 -2.26", "O 0.93 -0.95 -2.26", "H -1.47 -1.08 -1.40", "H 1.70 -0.35 -2.34", "H -1.70 1.39 -2.35", "H 2.02 1.63 -1.39", "O -1.63 -1.41 -2.32", "H 0.58 -3.88 -1.39", "H -2.35 3.32 -1.38"]}, "heaped": {"shape": "a line", "raised_atoms": 1, "distances_between_neighbours_ang": [2.03], "each_atom's_nearest_in_the_slab_ang": ["H 3.01, H 3.05", "H 2.25, O 2.34, O 2.42, O 2.49"], "heights_over_the_clean_slab's_highest_atom_but_H_ang": [3.5, 1.86], "largest_move_of_a_slab_atom_but_H_ang": 0.18, "bader_charge_e": 0.12, "atoms'_Hirshfeld_moments_muB": [2.2, -0.3], "moment_of_the_cell_muB": 2.0, "highest_filled_and_lowest_empty_level_on_the_mesh_from_the_vacuum_eV": [-3.25, -2.18], "binding_within_the_cluster_lifted_off_and_frozen_eV": 3.58, "binding_of_that_frozen_cluster_to_the_slab_eV": 1.63, "distance_to_its_periodic_image_ang": 11.6, "atoms_from_its_middle_ang": ["Nb -0.14 0.58 0.82", "Nb 0.14 -0.58 -0.82"], "nearest_slab_atoms_ang": ["H -1.53 0.52 -1.85", "O 1.16 0.36 -2.70", "O 0.51 -2.23 -2.56", "O -1.42 -0.01 -2.67", "H 1.08 -2.77 -1.98", "H -0.27 2.12 -1.81", "H 1.89 1.01 -2.61", "H -1.75 -2.11 -2.61", "Al 1.59 -1.16 -3.63", "H 3.26 -1.39 -1.83"]}, "reacted": {"shape": "a line", "distances_between_neighbours_ang": [2.18], "each_atom's_nearest_in_the_slab_ang": ["H 1.97, O 2.02", "H 1.96, O 2.37, O 2.37"], "heights_over_the_clean_slab's_highest_atom_but_H_ang": [1.92, 2.01], "slab_bonds_parted": {"H–O": 1}, "largest_move_of_a_slab_atom_but_H_ang": 0.22, "bader_charge_e": 1.32, "atoms'_Hirshfeld_moments_muB": [1.2, -1.2], "moment_of_the_cell_muB": 0.0, "highest_filled_and_lowest_empty_level_on_the_mesh_from_the_vacuum_eV": [-3.48, -2.25], "distance_to_its_periodic_image_ang": 10.4, "atoms_from_its_middle_ang": ["Nb -0.69 -0.85 -0.05", "Nb 0.69 0.85 0.05"], "nearest_slab_atoms_ang": ["H 0.76 -0.67 1.29", "O -0.79 -0.72 -2.06", "O 1.83 0.11 -1.89", "O 0.01 1.94 -1.95", "H 0.73 2.59 -2.06", "H 2.21 -0.75 -1.65", "H 3.00 2.14 -1.12", "H -2.93 -0.55 -2.00", "Al 0.30 0.37 -2.92", "H -2.34 1.48 -1.11", "O -1.72 -3.05 -1.94", "O 0.82 -2.78 -1.94", "O 2.79 2.40 -2.02", "H 1.68 -2.34 -1.89", "Al -0.56 -2.17 -3.17"]}}, "states_in_HSE06+D3(BJ)": {"flat": {"moment_of_the_cell_muB": 0.0, "highest_filled_and_lowest_empty_level_on_the_mesh_from_the_vacuum_eV": [-3.58, -1.86]}, "heaped": {"moment_of_the_cell_muB": 2.0, "highest_filled_and_lowest_empty_level_on_the_mesh_from_the_vacuum_eV": [-3.56, -1.89]}, "clean slab": {"band_edges_from_the_vacuum_on_a_3x3_mesh_through_Gamma_eV": [-6.32, -0.63]}, "D3's_part_of_heaped_less_flat_which_can_jump_with_coordination_eV": 0.13}, "lone_adatom": {"binding_against_the_free_atom_eV": {"r²SCAN+rVV10": 1.46, "PBEsol": 1.45, "rev-vdW-DF2": 1.48, "HSE06+D3(BJ)": 1.56}, "in_r²SCAN+rVV10": {"each_atom's_nearest_in_the_slab_ang": ["O 2.22"], "heights_over_the_clean_slab's_highest_atom_but_H_ang": [2.21], "largest_move_of_a_slab_atom_but_H_ang": 0.07, "bader_charge_e": 0.09, "atoms'_Hirshfeld_moments_muB": [4.4], "moment_of_the_cell_muB": 5.0, "highest_filled_and_lowest_empty_level_on_the_mesh_from_the_vacuum_eV": [-3.16, -1.63]}}, "free_atom's_unpaired_electrons": {"r²SCAN+rVV10": 5.0, "PBEsol": 5.0, "rev-vdW-DF2": 5.0, "HSE06+D3(BJ)": 5.0}, "bulk_metal_cohesive_energy_eV": {"r²SCAN+rVV10": 6.76, "PBEsol": 7.7, "rev-vdW-DF2": 7.34}, "clean_slab_in_r²SCAN+rVV10": {"band_edges_from_the_vacuum_on_a_3x3_mesh_through_Gamma_eV": [-5.57, -0.57]}, "notes_on_the_results": {"doubts": ["Under the flat cluster, a slab atom over 4.5 Å away moved by 1.5 Å, so its energy may include a change of the surface itself.", "With 1 and 2 Nb a reacted structure lies lower in r²SCAN+rVV10, so the intact ones that the energies use are only metastable.", "The program questioned the state or energy of the free atom in PBEsol (fractionally_occupied_shell) and the free atom in rev-vdW-DF2 (fractionally_occupied_shell)."]}, "run_times": ["relaxations with a learned potential, and not DFT, 6 runs (155 to 156 atoms): 1 to 16 s each on one shared H100.", "search for a cluster's structures on the learned potential PET-MAD-S v1.6.0, 2 runs (155 to 156 atoms): 544 to 978 s each on 8 vCPUs (AMD EPYC, Intel Xeon).", "search for a cluster's structures on the learned potential PET-OMat-S v1.0.0, 2 runs (155 to 156 atoms): 610 to 1,019 s each on 8 vCPUs (AMD EPYC, Intel Xeon).", "r²SCAN+rVV10 points of a first look at a cluster, in the DFT code, 14 runs (155 to 156 atoms): 14 to 26 s each on one H100.", "r²SCAN+rVV10 points of a first look at a cluster (first steps chosen on PET-MAD-S v1.6.0, corrected to them), in the DFT code, 6 runs (155 to 156 atoms): 24 to 31 s each on one H100.", "r²SCAN+rVV10 points of a first look at a cluster (first steps chosen on PET-OMat-S v1.0.0, corrected to them), in the DFT code, 8 runs (155 to 156 atoms): 22 to 43 s each on one H100.", "r²SCAN+rVV10 points that relax a cluster (first steps chosen on PET-MAD-S v1.6.0, corrected to them), in the DFT code, 4 runs (155 to 156 atoms): 26 to 49 s each on one H100.", "r²SCAN+rVV10 points that relax a cluster (first steps chosen on PET-OMat-S v1.0.0, corrected to them), in the DFT code, 2 runs (156 atoms): 45 to 60 s each on one H100.", "r²SCAN+rVV10 points that relax a cluster, in the DFT code, 6 runs (155 to 156 atoms): 9 to 35 s each on one H100.", "r²SCAN+rVV10 points that relax a cluster, with the search for lower states (first steps chosen on PET-OMat-S v1.0.0, corrected to them), in the DFT code, 2 runs (156 atoms): 32 to 62 s each on one H100.", "r²SCAN+rVV10 points that relax a cluster, with the search for lower states (first steps chosen on PET-MAD-S v1.6.0, corrected to them), in the DFT code, 2 runs (155 to 156 atoms): 39 to 44 s each on one H100.", "r²SCAN+rVV10 points that relax a cluster, with the search for lower states, in the DFT code, 4 runs (155 to 156 atoms): 39 to 51 s each on one H100.", "PBEsol points that relax a cluster, with the search for lower states (first steps chosen on PET-OMat-S v1.0.0, corrected to them), in the DFT code (156 atoms): 61 s on one H100.", "rev-vdW-DF2 points that relax a cluster, with the search for lower states (first steps chosen on PET-OMat-S v1.0.0, corrected to them), in the DFT code (156 atoms): 78 s on one H100.", "HSE06+D3(BJ) single point of a cluster on its slab, with the search for lower states, in the DFT code, 3 runs (155 to 156 atoms): 73 to 104 s each on one H100.", "r²SCAN+rVV10 single points of a cluster lifted off its slab, with the search for lower states, in the DFT code, 2 runs (2 atoms): 11 to 15 s each on one H100.", "PBEsol points that relax a cluster, with the search for lower states, in the DFT code, 2 runs (155 to 156 atoms): 29 to 34 s each on one H100.", "rev-vdW-DF2 points that relax a cluster, with the search for lower states, in the DFT code, 2 runs (155 to 156 atoms): 27 to 31 s each on one H100.", "r²SCAN+rVV10 relaxation of a clean slab (154 atoms): 156 s on 16 vCPUs (AMD EPYC).", "test of whether clusters break a slab's bonds, on the learned potential PET-MAD-S v1.6.0 (158 atoms): 412 s on 4 vCPUs (AMD EPYC).", "test of whether clusters break a slab's bonds, on the learned potential PET-OMat-S v1.0.0 (158 atoms): 453 s on 4 vCPUs (AMD EPYC).", "drawing of a cluster's random starts, 14 runs (155 to 160 atoms): 2 to 4 s each on 4 vCPUs (AMD EPYC, Intel Xeon).", "PBEsol relaxation of a clean slab, 2 runs (154 atoms): 37 to 89 s each on 16 vCPUs (AMD EPYC).", "rev-vdW-DF2 relaxation of a clean slab, 2 runs (154 atoms): 47 to 117 s each on 16 vCPUs (AMD EPYC).", "r²SCAN+rVV10 single point of a clean slab, with the search for lower states, in the DFT code (154 atoms): 119 s on 16 vCPUs (AMD EPYC).", "r²SCAN+rVV10 states of a free atom in the DFT code (1 atoms): 95 s on 8 vCPUs (AMD EPYC).", "r²SCAN+rVV10 relaxation of a bulk metal in the DFT code (1 atoms): 14 s on 8 vCPUs (AMD EPYC).", "r²SCAN+rVV10 single point of a clean slab, for its band edges, in the DFT code (154 atoms): 10 s on one H200.", "PBEsol single point of a clean slab, with the search for lower states, in the DFT code (154 atoms): 77 s on 16 vCPUs (AMD EPYC).", "PBEsol states of a free atom in the DFT code (1 atoms): 17 s on 8 vCPUs (AMD EPYC).", "PBEsol relaxation of a bulk metal in the DFT code (1 atoms): 14 s on 8 vCPUs (AMD EPYC).", "rev-vdW-DF2 single point of a clean slab, with the search for lower states, in the DFT code (154 atoms): 87 s on 16 vCPUs (AMD EPYC).", "rev-vdW-DF2 states of a free atom in the DFT code (1 atoms): 48 s on 8 vCPUs (AMD EPYC).", "rev-vdW-DF2 relaxation of a bulk metal in the DFT code (1 atoms): 13 s on 8 vCPUs (AMD EPYC).", "HSE06+D3(BJ) single point of a clean slab, with the search for lower states, in the DFT code (154 atoms): 43 s on one H200.", "HSE06+D3(BJ) states of a free atom in the DFT code (1 atoms): 251 s on 8 vCPUs (AMD EPYC).", "HSE06+D3(BJ) single point of a clean slab, for its band edges, in the DFT code (154 atoms): 13 s on one H100."]}